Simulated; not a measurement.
{"material": "P-3m1 Sb₂Te(0001) on F-43m AlP(110)", "family": "metals on semiconductors and insulators", "design": {"substrate": "AlP", "film": "Sb2Te", "fit": 1}, "method": "One abrupt interface between two stoichiometric slabs in vacuum, at 0 K, with the film strained to the substrate. Indices are on the axes of each space group's standard setting. Each crystal was relaxed beforehand in r²SCAN+rVV10 in VASP. The learned potential PET-MAD ranked its faces and endings, and with D3 chose the arrangement, and but for magnetic metals and some other magnets set the film's thinning and inner displacements and each slab's far face, which DFT holds as they are. r²SCAN+rVV10 in our DFT code (PAW, 480 eV, dipole correction) relaxed up to 6 Å on each side of the interface, and the same atoms of each slab alone, for up to three pairs of endings. The values are those of the pair with the highest work of separation less the cost of its two cuts, which is the potential's less what the bare slabs gain in DFT. Band edges are those of the unstrained bulk crystals in HSE06, plus any spin–orbit shift from r²SCAN in VASP, lined up by the atoms' potentials in each slab's middle, and followed to the interface along any field there.", "check_against_measurements": {"summary": "The barriers were compared with published measurements on 249 pairs, whatever face was measured and with a pair's two barriers related by its measured gap, and were 0.45 eV off for electrons and 0.53 for holes (root mean square), with the largest misses on wide gaps. Their differences between two substrates under one metal beat predicting none, though for electrons only narrowly without the gaps of over 5 eV, but those between two metals on one substrate didn't: they were 0.44 eV off against 0.38, though 70% of those measured at 0.2 eV or more had the right sign. The works were compared with those of 62 pairs, mostly from liquid drops on ceramics or glass and then raised by 28% (the median by which the solid metals' calculated surface energies exceed their liquids' measured surface tensions), and were 0.76 J/m² too high on average, most of all on nitrides, SiC and diamond, and their differences were worse than predicting none (1.04 against 0.54 J/m²). The dipole is unchecked. Where two metals' barriers were calculated to differ by 0.65 eV or more, the measured difference was typically a third of that, so a ranking of metals is the calculation's, and may not hold in real contacts. The 25 electron barriers that were calculated at 0.6 eV or less, with 1.5 eV or more for holes, were 0.5 eV too low on average. About a fifth of the library was added after this comparison: most of its magnets, ordered alloys and semimetals, every crystal of over 24 atoms, and those with Pr, Nd or a noble gas. Eleven electron barriers with those metals, seven of them Cr's, were then 0.77 eV off, or 0.43 without Cr on BN, which was 2.2 eV too low. Three more were stopped unfinished.", "properties": {"electron barrier": {"bar": "missed, with an error in a change of substrate of 0.63 eV, against a bar of 0.40 and 1.31 for predicting no change", "least_change_taken_as_resolved": "0.65 eV"}, "hole barrier": {"bar": "missed, with an error in a change of substrate of 0.80 eV, against a bar of 0.40 and 1.71 for predicting no change", "least_change_taken_as_resolved": "0.8 eV"}}, "failed": {"a barrier's change between two metals on one substrate": "an error of 0.44 eV, against a bar of 0.40 and 0.38 for predicting no change", "work of separation": "an error in a change of 1.04 J/m², against a bar of 0.45 and 0.54 for predicting no change"}}, "known_limit": "Against measurements of liquid metals on crystals with a gap, this method's works of separation did worse than predicting no change. They are those of ideal, clean faces, and can be many times the measured ones, above all on diamond, SiC and nitrides. Our DFT code often warns that a k-mesh, which is shifted off Γ, lacks the crystal's symmetry. For 107 bulk crystals with that warning, the HSE06 gaps were within 0.1 eV of VASP's. Its effect on the slabs is untested.", "warnings": ["Nothing tests how far the two crystals would react in time, or whether this interface could be grown. Other faces, endings or oxygen contents can give very different values."], "caution": "Some of these results are doubtful; see the notes after them.", "substrate": {"formula": "AlP", "space_group": "F-43m", "lattice_lengths_A": [5.464, 5.464, 5.464], "face": "(110)", "cells_in_the_ending": 1, "outer_planes_before_relaxing": "AlP, AlP at 1.9 Å", "on_the_relaxed_bare_face": "each element's outermost atom lies at a depth of 0.0 Å for P and 0.6 Å for Al", "hse06_gap_eV": 2.27, "r2scan_rvv10_gap_without_spin_orbit_coupling_eV": 1.86, "spin_orbit_coupling_included": false, "bare_ionisation_energy_eV": 6.29, "bare_electron_affinity_eV": 4.02}, "film": {"formula": "Sb2Te", "space_group": "P-3m1", "lattice_lengths_A": [4.316, 4.316, 17.768], "face": "(0001)", "cells_in_the_ending": 1, "outer_planes_before_relaxing": "Sb, Sb at 1.5 Å", "on_the_relaxed_bare_face": "each element's outermost atom lies at a depth of 0.0 Å for Sb and 7.7 Å for Te", "note": "The lattice lengths are the unstrained crystal's, and the bare levels the strained film's.", "bare_work_function_eV": 4.6}, "fit": "5 cells of Sb₂Te(0001) on 4 of AlP(110), with [1-100] along [1-10], in 84.4 Å² and 125 atoms; the film is strained by +3.4% and +1.3% in the plane and −3.3% along its normal", "values": {"electron_barrier_eV": 0.97, "hole_barrier_eV": 1.29, "work_of_separation_J_per_m2": 0.46, "shortest_distance_across_A": 2.82, "interface_dipole_eV": -0.39}, "standard_errors": {}, "definitions": {"electron_barrier_eV": "The substrate's conduction edge less the Fermi level.", "hole_barrier_eV": "The Fermi level less the substrate's valence edge.", "work_of_separation_J_per_m2": "The energy to part the interface into two relaxed slabs, with the film still strained.", "shortest_distance_across_A": "The shortest distance between an atom of the substrate and one of the film.", "interface_dipole_eV": "How far joining raises the film's levels against the substrate's, from where a common vacuum level puts them."}, "search": ["the learned potential PET-MAD, with D3's dispersion, relaxed 32 placings of 2 pairs of endings, and has a work of separation of 0.47 J/m² for this one", "AlP ends, before relaxing and in one cell of its face, in AlP, AlP at 1.9 Å", "Sb₂Te ends, before relaxing and in one cell of its face, in Sb, Sb at 1.5 Å"], "other_endings": ["in the same DFT with Sb₂Te ending in Te, Sb at 1.7 Å, which ranks 0.12 J/m² behind: electron barrier 1.29 eV, hole barrier 0.97 eV, dipole −0.57 eV and work of separation 0.34 J/m², with a bare work function of 4.74 eV for Sb₂Te and Te–Al nearest across (its joined cell's furthest atom, of Al, moved 0.57 Å)"], "bonding": "shortest distance across 2.82 Å (Sb–Al, the film's atom first); contacts within 1.17 times their covalent radii and 0.7 Å of both atoms' shortest: Sb–Al 2.4 per nm² at 2.82–2.84 Å", "structure": {"cell_A": [[-7.727, 0.0, 0.0], [-3.863, -10.927, 0.0], [0.0, 0.0, 48.0]], "symbols": "Al P Al P Al P Al P Al P Al P Al P Al P Al P Al P Al P Al P Al P Al P Al P Al P Al P Al P Al P Al P Al P Al P Al P Al P Al P Al P Al P Al P Al P Al P Al P Al P Al P Al P Al P Al P Al P Al P Al P Al P Te Sb Te Sb Te Sb Sb Sb Sb Te Sb Te Sb Te Sb Sb Sb Sb Te Sb Te Sb Te Sb Sb Sb Sb Te Sb Te Sb Te Sb Sb Sb Sb Te Sb Te Sb Te Sb Sb Sb Sb", "substrate_atoms": 80, "positions_from_the_learned_potential_A": [[-5.8, -3.14, 7.26], [-7.73, -4.24, 6.65], [-7.73, -5.46, 8.67], [-5.8, -1.36, 8.76], [-5.79, -2.75, 10.7], [-7.73, -4.12, 10.66], [-7.73, -5.46, 12.61], [-5.8, -1.37, 12.61], [-5.8, -2.73, 14.54], [-7.73, -4.1, 14.54], [-7.73, -5.46, 16.47], [-5.8, -1.37, 16.47], [-5.8, -2.73, 18.4], [-7.73, -4.1, 18.4], [-7.73, -5.49, 20.29], [-5.79, -1.37, 20.34], [-5.8, -2.71, 22.3], [-7.73, -4.08, 22.19], [-7.74, -5.82, 23.69], [-5.86, -1.46, 24.27], [-1.94, -3.14, 7.26], [-3.87, -4.24, 6.65], [-3.86, -5.46, 8.67], [-1.93, -1.36, 8.76], [-1.93, -2.75, 10.7], [-3.86, -4.12, 10.66], [-3.86, -5.46, 12.61], [-1.93, -1.37, 12.61], [-1.93, -2.73, 14.54], [-3.86, -4.1, 14.54], [-3.86, -5.46, 16.47], [-1.93, -1.37, 16.47], [-1.93, -2.73, 18.4], [-3.86, -4.1, 18.4], [-3.86, -5.46, 20.34], [-1.94, -1.36, 20.32], [-1.93, -2.72, 22.26], [-3.86, -4.08, 22.28], [-3.85, -5.63, 24.05], [-1.86, -1.54, 24.26], [-5.8, -8.6, 7.26], [-7.73, -9.7, 6.65], [-7.73, -10.92, 8.67], [-5.8, -6.83, 8.76], [-5.79, -8.21, 10.7], [-7.73, -9.59, 10.66], [-3.86, 0.0, 12.61], [-5.8, -6.83, 12.61], [-5.8, -8.2, 14.54], [-7.73, -9.56, 14.54], [-3.86, 0.0, 16.47], [-5.8, -6.83, 16.47], [-5.8, -8.2, 18.4], [-7.73, -9.56, 18.4], [-7.73, -10.92, 20.34], [-5.8, -6.84, 20.33], [-5.81, -8.2, 22.28], [-7.72, -9.59, 22.33], [-3.83, -0.33, 24.02], [-5.8, -6.91, 24.24], [-9.66, -8.6, 7.26], [-3.87, -9.7, 6.65], [-3.86, -10.92, 8.67], [-9.66, -6.83, 8.76], [-9.66, -8.21, 10.7], [-3.86, -9.59, 10.66], [0.0, 0.0, 12.61], [-9.66, -6.83, 12.61], [-9.66, -8.2, 14.54], [-3.86, -9.56, 14.54], [0.0, 0.0, 16.47], [-9.66, -6.83, 16.47], [-9.66, -8.2, 18.4], [-3.86, -9.56, 18.4], [-7.73, -0.01, 20.32], [-9.66, -6.85, 20.35], [-9.65, -8.21, 22.31], [-3.87, -9.54, 22.24], [-7.75, -0.12, 24.02], [-9.66, -6.95, 24.31], [-6.37, -5.0, 41.35], [-5.07, -7.18, 39.72], [-3.76, -5.0, 37.81], [-6.3, -5.0, 35.94], [-5.01, -7.19, 34.3], [-3.74, -5.0, 31.86], [-6.29, -5.02, 30.38], [-4.98, -7.19, 28.12], [-3.7, -4.93, 26.76], [-10.23, -7.19, 41.35], [-8.93, -9.37, 39.72], [-7.62, -7.18, 37.81], [-10.17, -7.18, 35.94], [-8.88, -9.37, 34.3], [-7.6, -7.19, 31.86], [-10.17, -7.17, 30.39], [-8.98, -9.35, 28.24], [-7.57, -7.24, 26.73], [-6.37, -0.63, 41.35], [-5.07, -2.81, 39.72], [-3.76, -0.63, 37.81], [-6.3, -0.63, 35.94], [-5.01, -2.82, 34.3], [-3.74, -0.63, 31.86], [-6.3, -0.62, 30.39], [-5.04, -2.76, 28.14], [-3.68, -0.48, 26.84], [-6.37, -9.37, 41.35], [-1.2, -0.63, 39.72], [-3.76, -9.37, 37.81], [-6.3, -9.37, 35.94], [-1.15, -0.63, 34.3], [-3.74, -9.37, 31.86], [-6.3, -9.38, 30.39], [-1.05, -0.65, 28.15], [-3.7, -9.44, 26.6], [-2.51, -2.82, 41.35], [-8.93, -5.0, 39.72], [-7.62, -2.81, 37.81], [-2.44, -2.81, 35.94], [-8.88, -5.0, 34.3], [-7.6, -2.82, 31.86], [-2.43, -2.83, 30.39], [-8.85, -4.99, 28.16], [-7.52, -2.83, 26.55]], "relaxed_positions_A": [[-5.8, -3.14, 7.26], [-7.73, -4.24, 6.65], [-7.73, -5.46, 8.67], [-5.8, -1.36, 8.76], [-5.79, -2.75, 10.7], [-7.73, -4.12, 10.66], [-7.73, -5.46, 12.61], [-5.8, -1.37, 12.61], [-5.8, -2.73, 14.54], [-7.73, -4.1, 14.54], [-7.73, -5.46, 16.47], [-5.8, -1.37, 16.47], [-5.8, -2.73, 18.4], [-7.73, -4.1, 18.4], [-7.72, -5.49, 20.29], [-5.79, -1.37, 20.34], [-5.8, -2.7, 22.31], [-7.72, -4.07, 22.2], [-7.73, -5.78, 23.74], [-5.84, -1.46, 24.3], [-1.94, -3.14, 7.26], [-3.87, -4.24, 6.65], [-3.86, -5.46, 8.67], [-1.93, -1.36, 8.76], [-1.93, -2.75, 10.7], [-3.86, -4.12, 10.66], [-3.86, -5.46, 12.61], [-1.93, -1.37, 12.61], [-1.93, -2.73, 14.54], [-3.86, -4.1, 14.54], [-3.86, -5.46, 16.47], [-1.93, -1.37, 16.47], [-1.93, -2.73, 18.4], [-3.86, -4.1, 18.4], [-3.86, -5.46, 20.35], [-1.93, -1.36, 20.33], [-1.92, -2.7, 22.28], [-3.86, -4.06, 22.29], [-3.84, -5.62, 24.05], [-1.85, -1.52, 24.28], [-5.8, -8.6, 7.26], [-7.73, -9.7, 6.65], [-7.73, -10.92, 8.67], [-5.8, -6.83, 8.76], [-5.79, -8.21, 10.7], [-7.73, -9.59, 10.66], [-3.86, 0.0, 12.61], [-5.8, -6.83, 12.61], [-5.8, -8.2, 14.54], [-7.73, -9.56, 14.54], [-3.86, 0.0, 16.47], [-5.8, -6.83, 16.47], [-5.8, -8.2, 18.4], [-7.73, -9.56, 18.4], [-7.73, -10.92, 20.35], [-5.79, -6.84, 20.34], [-5.8, -8.19, 22.29], [-7.72, -9.59, 22.34], [-3.83, -0.32, 24.04], [-5.78, -6.91, 24.26], [-9.66, -8.6, 7.26], [-3.87, -9.7, 6.65], [-3.86, -10.92, 8.67], [-9.66, -6.83, 8.76], [-9.66, -8.21, 10.7], [-3.86, -9.59, 10.66], [0.0, 0.0, 12.61], [-9.66, -6.83, 12.61], [-9.66, -8.2, 14.54], [-3.86, -9.56, 14.54], [0.0, 0.0, 16.47], [-9.66, -6.83, 16.47], [-9.66, -8.2, 18.4], [-3.86, -9.56, 18.4], [-7.72, -0.0, 20.33], [-9.66, -6.85, 20.36], [-9.65, -8.2, 22.32], [-3.87, -9.54, 22.25], [-7.73, -0.12, 24.02], [-9.65, -6.94, 24.31], [-6.36, -5.02, 41.4], [-5.05, -7.2, 39.77], [-3.75, -5.02, 37.86], [-6.29, -5.02, 35.99], [-5.0, -7.21, 34.35], [-3.73, -5.02, 31.91], [-6.29, -5.03, 30.42], [-5.0, -7.21, 28.14], [-3.71, -4.94, 26.79], [-10.22, -7.21, 41.4], [-8.92, -9.39, 39.77], [-7.61, -7.21, 37.86], [-10.16, -7.21, 35.99], [-8.87, -9.39, 34.35], [-7.59, -7.21, 31.91], [-10.18, -7.19, 30.42], [-8.99, -9.35, 28.27], [-7.62, -7.25, 26.73], [-6.36, -0.65, 41.4], [-5.05, -2.83, 39.77], [-3.75, -0.65, 37.86], [-6.29, -0.65, 35.99], [-5.0, -2.84, 34.35], [-3.73, -0.65, 31.91], [-6.3, -0.63, 30.43], [-5.07, -2.78, 28.16], [-3.7, -0.5, 26.87], [-6.36, -9.39, 41.4], [-1.19, -0.65, 39.77], [-3.75, -9.39, 37.86], [-6.29, -9.39, 35.99], [-1.14, -0.65, 34.35], [-3.73, -9.39, 31.91], [-6.29, -9.4, 30.43], [-1.06, -0.66, 28.16], [-3.71, -9.43, 26.62], [-2.49, -2.84, 41.4], [-8.92, -5.02, 39.77], [-7.61, -2.83, 37.86], [-2.43, -2.83, 35.99], [-8.87, -5.02, 34.35], [-7.59, -2.84, 31.91], [-2.43, -2.85, 30.42], [-8.87, -4.99, 28.18], [-7.56, -2.85, 26.54]], "largest_force_eV_per_A": 0.025}, "notes_on_the_results": {"warnings": ["Sb₂Te has few states at its Fermi level, which its faces, strain or doping can therefore move, and it's calculated without spin–orbit coupling."]}, "run_times": ["structure search with the learned potential PET-MAD and D3 (125 atoms): 199 s on 16 vCPUs (AMD EPYC).", "r²SCAN+rVV10 potentials and edges of a bulk crystal in our DFT code (2 atoms): 12 s on 16 vCPUs (AMD EPYC).", "HSE06 band edges of a bulk crystal in our DFT code (2 atoms): 4 s on 16 vCPUs (AMD EPYC).", "r²SCAN+rVV10 relaxation of a slab in our DFT code, 5 runs (45 to 125 atoms): 51 to 265 s each on 16 vCPUs (AMD EPYC, Intel Xeon).", "r²SCAN+rVV10 single point of a slab in our DFT code, 2 runs (125 atoms): 312 to 380 s each on 60 vCPUs (Intel Xeon).", "r²SCAN+rVV10 single point of a slab in our DFT code, 3 runs (45 to 80 atoms): 99 to 172 s each on 16 vCPUs (AMD EPYC)."]}